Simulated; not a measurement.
{"material": "LuPt2Si2", "structure_type": "space group I4/mmm", "space_group": "I4/mmm (139)", "method": "Plane-wave PAW DFT, on a perfect, fully ordered crystal. r²SCAN, PBEsol and RPBE each relaxed it at 0 K within its space group, and searched its primitive cell for a lower electronic or magnetic state. Each keeps its own lattice. The main method is r²SCAN, whose lattice and moments any further method takes, with no such search. Spin–orbit coupling is left out unless it's named. The values are thermal means at 295 K over the interpolated bands' Fermi surface, of both spins. ρλ is the resistivity times the mean free path if every state has the same path, and at equal specularity and reflection a lower one usually means that walls and grain boundaries cost less. Its mean is that of the mean conductivity. The ballistic conductance is per area of the named plane. Sheets are counted in the double-zone scheme where the space group sticks bands together. These values have no lab check of their own.", "conventional_cell_by_method": {"r²SCAN": {"a_A": 4.1409, "c_A": 9.7517}, "PBEsol": {"a_A": 4.0955, "c_A": 9.8115}, "RPBE": {"a_A": 4.2183, "c_A": 9.7897}}, "primitive_cell_in_r²SCAN": {"vectors_A": [[-2.0704, 2.0704, 4.8759], [2.0704, -2.0704, 4.8759], [2.0704, 2.0704, -4.8759]], "fractional_sites": [["Lu", 0.0, 0.0, 0.0], ["Pt", 0.75, 0.25, 0.5], ["Pt", 0.25, 0.75, 0.5], ["Si", 0.3827, 0.3827, 0.0], ["Si", 0.6173, 0.6173, 0.0]]}, "doubts": ["Some of these results are doubtful; see the notes after them."], "by_method": {"r²SCAN": {"rho_lambda_1e-16_ohm_m2": {"along a": 12.7, "along c": 9.21, "mean": 11.2}, "ballistic_conductance_1e15_S_m2": {"(001)": 0.722, "(100)": 0.619, "(110)": 0.606, "(101)": 0.65, "(111)": 0.625, "mean over all planes": 0.667}, "area_of_both_spins_per_A2": 27.2, "mean_speed_1e5_m_s": 6.18, "states_per_eV_and_atom": 0.51}, "PBEsol": {"rho_lambda_1e-16_ohm_m2": {"along a": 12.7, "along c": 8.96, "mean": 11.1}, "ballistic_conductance_1e15_S_m2": {"(001)": 0.736, "(100)": 0.621, "(110)": 0.606, "(101)": 0.657, "(111)": 0.625, "mean over all planes": 0.674}, "area_of_both_spins_per_A2": 27.5, "mean_speed_1e5_m_s": 5.76, "states_per_eV_and_atom": 0.539}, "RPBE": {"rho_lambda_1e-16_ohm_m2": {"along a": 12.6, "along c": 9.56, "mean": 11.4}, "ballistic_conductance_1e15_S_m2": {"(001)": 0.707, "(100)": 0.616, "(110)": 0.61, "(101)": 0.645, "(111)": 0.628, "mean over all planes": 0.66}, "area_of_both_spins_per_A2": 26.9, "mean_speed_1e5_m_s": 5.89, "states_per_eV_and_atom": 0.577}, "r²SCAN with spin–orbit coupling": {"rho_lambda_1e-16_ohm_m2": {"along a": 13.5, "along c": 10.4, "mean": 12.3}, "ballistic_conductance_1e15_S_m2": {"(001)": 0.651, "(100)": 0.567, "(110)": 0.569, "(101)": 0.595, "(111)": 0.585, "mean over all planes": 0.611}, "area_of_both_spins_per_A2": 24.9, "mean_speed_1e5_m_s": 5.9, "states_per_eV_and_atom": 0.494}, "LAK": {"rho_lambda_1e-16_ohm_m2": {"along a": 12.7, "along c": 9.31, "mean": 11.3}, "ballistic_conductance_1e15_S_m2": {"(001)": 0.715, "(100)": 0.617, "(110)": 0.603, "(101)": 0.647, "(111)": 0.622, "mean over all planes": 0.663}, "area_of_both_spins_per_A2": 27.0, "mean_speed_1e5_m_s": 6.16, "states_per_eV_and_atom": 0.51}, "TASK": {"rho_lambda_1e-16_ohm_m2": {"along a": 12.7, "along c": 9.18, "mean": 11.3}, "ballistic_conductance_1e15_S_m2": {"(001)": 0.723, "(100)": 0.619, "(110)": 0.601, "(101)": 0.647, "(111)": 0.62, "mean over all planes": 0.665}, "area_of_both_spins_per_A2": 27.1, "mean_speed_1e5_m_s": 6.7, "states_per_eV_and_atom": 0.473}, "HSE06": {"rho_lambda_1e-16_ohm_m2": {"along a": 13.0, "along c": 9.0, "mean": 11.3}, "ballistic_conductance_1e15_S_m2": {"(001)": 0.733, "(100)": 0.611, "(110)": 0.592, "(101)": 0.642, "(111)": 0.613, "mean over all planes": 0.662}, "area_of_both_spins_per_A2": 27.0, "mean_speed_1e5_m_s": 6.9, "states_per_eV_and_atom": 0.458}}, "mean_rho_lambda": {"range_across_methods_as_percent_of_their_mean": 9.9, "over_copper's_in_the_same_functional": {"r²SCAN": 1.71, "PBEsol": 1.71, "RPBE": 1.64, "r²SCAN with spin–orbit coupling": 1.86, "LAK": 1.72, "TASK": 1.72, "HSE06": 1.72}}, "sheets_in_r²SCAN_at_0_K_with_at_least_1_percent_of_the_area": [{"copies": 1, "form": "open", "percent_of_the_area": 52.0, "mean_speed_1e5_m_s": 6.55}, {"copies": 1, "form": "open", "percent_of_the_area": 22.0, "mean_speed_1e5_m_s": 4.94}, {"copies": 4, "form": "closed, around holes", "percent_of_the_area": 19.0, "mean_speed_1e5_m_s": 7.08}, {"copies": 4, "form": "closed, around holes", "percent_of_the_area": 6.2, "mean_speed_1e5_m_s": 4.57}], "percent_of_the_projected_states_within_0.1_eV_of_the_Fermi_level_in_r²SCAN": {"Lu s": 2, "Lu p": 1, "Lu d": 24, "Pt s": 3, "Pt p": 2, "Pt d": 39, "Si s": 3, "Si p": 25, "Si d": 1}, "notes_on_the_results": {"doubts": ["In RPBE the program warned that its phonons hadn't converged with their meshes.", "Its lattice has imaginary harmonic phonons at 295 K in r²SCAN, PBEsol, RPBE and r²SCAN with spin–orbit coupling, of up to 7.1i meV. Whether the real crystal keeps this structure wasn't calculated."]}, "run_times": ["r²SCAN relaxation of the crystal, with a search for lower electronic states, in the DFT code (5 atoms): 706 s on 32 vCPUs (Intel Xeon).", "PBEsol relaxation of the crystal, with a search for lower electronic states, in the DFT code (5 atoms): 328 s on 32 vCPUs (Intel Xeon).", "RPBE relaxation of the crystal, with a search for lower electronic states, in the DFT code (5 atoms): 144 s on 32 vCPUs (AMD EPYC).", "r²SCAN Fermi surface, in the DFT code (5 atoms): 62 s on 16 vCPUs (Intel Xeon 6975P-C).", "PBEsol Fermi surface, in the DFT code (5 atoms): 14 s on 16 vCPUs (AMD EPYC).", "RPBE Fermi surface, in the DFT code (5 atoms): 20 s on 16 vCPUs (Intel Xeon 6975P-C).", "r²SCAN with spin–orbit coupling Fermi surface, in the DFT code (5 atoms): 155 s on 16 vCPUs (Intel Xeon).", "LAK Fermi surface, in the DFT code (5 atoms): 46 s on 16 vCPUs (Intel Xeon Platinum 8488C).", "TASK Fermi surface, in the DFT code (5 atoms): 20 s on 16 vCPUs (AMD EPYC).", "HSE06 Fermi surface, in the DFT code (5 atoms): 114 s on 16 vCPUs (Intel Xeon)."]}